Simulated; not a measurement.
{"property": "how strain changes a point defect's energies", "host": "hexagonal La2O3", "formula": "La2O3", "defect": "Sc on a site of La", "symbol": "Sc_La", "method": "Plane-wave PAW DFT, in a supercell of 120 sites with one k-point away from Γ, Gaussian smearing of 0.01 eV and no symmetry, at 0 K and without vibrations, dispersion or spin–orbit coupling. Each charge starts from its own lowest site, structure and spin, which a search of many sites, rebonded shapes and random moves had found in r²SCAN and HSE06, without strain. HSE06 relaxed the atoms to 0.005 eV/Å without strain, and to 0.01 at each strain of the series. DD-r²SCAN and r²SCAN each moved the atoms again, without strain. Each method has its own lattice and elastic constants, and its cutoff's middle is 510 eV in HSE06, 570 eV in DD-r²SCAN and 570 eV in r²SCAN. DD-r²SCAN is a dielectric-dependent global hybrid on r²SCAN, whose 22.5% of exact exchange is the inverse of r²SCAN's optical permittivity. Each relaxed cell was searched for lower electronic states, with an open shell's net spin held. A strained one starts from the unstrained structure and magnetic order, so another form may come lower under strain. Dipoles come from the stress less the perfect supercell's, averaged over the defect's own symmetry. Charged formation energies have Kumagai and Oba's correction, with r²SCAN's static permittivity and its slope in the strain. Their dipoles take the band edge's own slope, in place of the program's estimated offset.", "known_error": "Against measurements, and as a share of their mean size, HSE06 missed the volumes of 12 dopants in Si, Ge, GaAs and diamond by 20% on average, the pressure shifts of 16 levels in Si, Ge, GaAs and InP by 19%, and the traceless dipoles of 6 defects in Si and diamond by 26%, with every clear sign right. Most of those levels' shifts are largely the band's own. No other host was checked, and so no oxide or nitride.", "definitions": "Strain and stress are positive in tension. The conventional cell's a lies along x and its b in the plane of x and y, and tensors are listed as xx, yy, zz, yz, xz and xy. The elastic dipole is minus the formation energy's slope in the strain, with the atoms' chemical potentials fixed. The relaxation volume is that energy's slope in the pressure, where 1 Å³ is 6.24 meV/GPa. It's the crystal's change of volume at a fixed number of sites. An atom's listed neighbours are only its nearest, and may leave out bonds that are over about a tenth longer. A charged defect's values depend on where its electrons go, and have the Fermi level tied to the valence band's top unless they name the conduction band. Where a strain splits either edge, dipoles and slopes take its mean, while the series takes the highest valence state and the lowest conduction one. In this host two valleys of the valence band's top are nearly level, so its slope is a blend of theirs. Under biaxial strain the crystal is a film on the named plane with a free face, and under uniaxial stress a bar along the named direction with free sides, both by linear elasticity. Slopes are for the printed orientation under each equivalent plane or direction. The series takes at each sign the one that lowers the energy most, as if the defect could turn. Each charge is oriented and turned by itself, so the difference of two charges' printed slopes needn't be a level's. The values hold only for the printed form and its copies under the host's symmetry. Any form on an unlike site or along an unlike bond wasn't strained, though it can lie close in energy and have slopes of the other sign.", "notes": ["All the methods share a supercell and k-point that needn't have the host's symmetry. Where an unpaired electron has nearly equal orbitals to choose from, that can pick one or turn the dipole.", "In HSE06 the charge -1 has a carrier that is only weakly bound, and spreads over many atoms. Its dipole's shape and axis may follow the supercell and its k-point, so those, its slopes and its series away from pure pressure are unreliable in every method."], "host_crystal": {"space_group": "P-3m1", "a_b_c_Å": {"HSE06": [3.919, 3.919, 6.139], "DD-r²SCAN": [3.923, 3.923, 6.111], "r²SCAN": [3.935, 3.935, 6.127]}, "volume_per_atom_Å3": {"HSE06": 16.33, "DD-r²SCAN": 16.29, "r²SCAN": 16.43}, "bulk_modulus_GPa": {"HSE06": 117, "DD-r²SCAN": 121, "r²SCAN": 116}, "elastic_constants_in_HSE06_GPa": {"C11": 215, "C12": 127, "C13": 83, "C14": 35, "C24": -35, "C33": 138, "C44": 63, "C56": 35, "C66": 44}, "band_gap_eV": {"HSE06": 5.28, "DD-r²SCAN": 6.05, "r²SCAN": 4.23}, "gap_under_pressure_meV_per_GPa": {"HSE06": 5.2, "DD-r²SCAN": 3.0, "r²SCAN": 1.8}, "dipole_to_add_per_unit_charge_for_the_conduction_band_in_HSE06_eV": [3.6, 3.6, -1.3, 0.0, 0.0, 0.0]}, "states": [{"charge": 1, "net_spin_μB": 1, "structure_in_HSE06": {"point_group_within_0.04_Å": "m", "in_words": "One Sc has 4 O at 1.99 to 2.01 Å, and lies 0.51 Å from a site of La, which in the perfect crystal has 7 neighbours at a mean 2.53 Å. The host's other largest moves are O by 0.31 Å. The largest moments, in μB, are 0.81 on O.", "nearest_atoms_Å": ["Sc 0.00 0.00 0.00", "O 0.00 0.02 -1.99", "O -1.70 1.07 -0.02", "O 1.70 1.07 -0.03", "O 0.00 -2.01 -0.11", "O 0.00 2.36 2.08"]}, "Bader_charges_and_volumes_in_HSE06": "Sc +2.07 e and 10.3 Å³; the perfect host's La +2.13 e and 18.6 Å³; the perfect host's O -1.42 e and 14.8 Å³", "elastic_dipole_eV": {"HSE06": [-4.6, -4.0, 0.2, -1.6, 0.0, 0.0], "DD-r²SCAN": [-5.5, -4.7, -0.5, -1.5, 0.0, 0.0], "r²SCAN": [-6.9, -6.3, -0.7, -1.2, 0.0, 0.0]}, "relaxation_volume_Å3": {"HSE06": -2.1, "DD-r²SCAN": -2.9, "r²SCAN": -3.9}, "relaxation_volume_with_the_Fermi_level_at_the_conduction_band_Å3": {"HSE06": -1.3, "DD-r²SCAN": -2.4, "r²SCAN": -3.6}, "slopes_of_the_formation_energy": {"meV_per_%_of_biaxial_strain": {"(0 0 1)": {"HSE06": 88, "DD-r²SCAN": 95, "r²SCAN": 122}}, "meV_per_%_of_strain_under_uniaxial_stress": {"[1 0 0]": {"HSE06": 5, "DD-r²SCAN": 13, "r²SCAN": 18}, "[1 1 0], [0 1 0]": {"HSE06": 20, "DD-r²SCAN": 21, "r²SCAN": 26}}}}, {"charge": 0, "net_spin_μB": 0, "structure_in_HSE06": {"point_group_within_0.1_Å": "3m", "in_words": "One Sc has 4 O at 2.00 to 2.02 Å, and lies 0.51 Å from a site of La, which in the perfect crystal has 7 neighbours at a mean 2.53 Å.", "nearest_atoms_Å": ["Sc 0.00 0.00 0.00", "O 0.00 0.00 -2.00", "O 0.00 -2.01 -0.12", "O -1.74 1.00 -0.12", "O 1.75 1.00 -0.12"]}, "Bader_charges_and_volumes_in_HSE06": "Sc +2.07 e and 10.3 Å³", "elastic_dipole_eV": {"HSE06": [-6.9, -6.9, -1.2, 0.0, 0.0, 0.0], "DD-r²SCAN": [-8.0, -8.0, -2.1, 0.0, 0.0, 0.0], "r²SCAN": [-7.6, -7.6, -2.1, 0.0, 0.0, 0.0]}, "relaxation_volume_Å3": {"HSE06": -4.6, "DD-r²SCAN": -5.6, "r²SCAN": -5.6}, "slopes_of_the_formation_energy": {"meV_per_%_of_biaxial_strain": {"(0 0 1)": {"HSE06": 123, "DD-r²SCAN": 133, "r²SCAN": 126}}, "meV_per_%_of_strain_under_uniaxial_stress": {"[1 0 0], [1 1 0], [0 1 0]": {"HSE06": 21, "DD-r²SCAN": 26, "r²SCAN": 24}}}}, {"charge": -1, "net_spin_μB": 1, "structure_in_HSE06": {"point_group_within_0.04_Å": "m", "in_words": "One Sc has 4 O at 1.99 to 2.02 Å, and lies 0.51 Å from a site of La, which in the perfect crystal has 7 neighbours at a mean 2.53 Å. The host's other largest moves are O by 0.32 Å.", "nearest_atoms_Å": ["Sc 0.00 0.00 0.00", "O 1.73 0.99 -0.08", "O 0.03 -2.01 -0.12", "O 0.04 0.02 -2.01", "O -1.73 1.03 -0.13"]}, "elastic_dipole_eV": {"HSE06": [-3.3, -2.8, -0.8, 0.2, 0.4, -0.5], "DD-r²SCAN": [-4.5, -3.8, -2.1, 0.3, 0.5, -0.6], "r²SCAN": [-3.7, -3.2, -2.5, 0.2, 0.4, -0.5]}, "relaxation_volume_Å3": {"HSE06": -2.3, "DD-r²SCAN": -3.7, "r²SCAN": -4.0}, "relaxation_volume_with_the_Fermi_level_at_the_conduction_band_Å3": {"HSE06": -3.1, "DD-r²SCAN": -4.2, "r²SCAN": -4.3}, "slopes_of_the_formation_energy": {"meV_per_%_of_biaxial_strain": {"(0 0 1)": {"HSE06": 51, "DD-r²SCAN": 57, "r²SCAN": 37}}, "meV_per_%_of_strain_under_uniaxial_stress": {"[1 0 0], [1 1 0]": {"HSE06": 15, "DD-r²SCAN": 18, "r²SCAN": 13}, "[0 1 0]": {"HSE06": -5, "DD-r²SCAN": -4, "r²SCAN": -5}}}}], "levels": [{"transition": "(+1/0)", "notes": ["In r²SCAN it lies outside the gap."], "above_the_valence_band_eV": {"HSE06": 0.57, "DD-r²SCAN": 1.09, "r²SCAN": -0.04}, "growth_of_its_distance_from_the_valence_band_meV_per_GPa": {"HSE06": -15, "DD-r²SCAN": -17, "r²SCAN": -11}, "growth_of_its_distance_from_the_conduction_band_meV_per_GPa": {"HSE06": 21, "DD-r²SCAN": 20, "r²SCAN": 12}}, {"transition": "(0/-1)", "above_the_valence_band_eV": {"HSE06": 4.92, "DD-r²SCAN": 5.42, "r²SCAN": 4.12}, "growth_of_its_distance_from_the_valence_band_meV_per_GPa": {"HSE06": 14, "DD-r²SCAN": 12, "r²SCAN": 10}, "growth_of_its_distance_from_the_conduction_band_meV_per_GPa": {"HSE06": -9, "DD-r²SCAN": -9, "r²SCAN": -8}}], "agreement_of_the_methods": "Each of the defect's volumes and slopes has 3 methods. Of the 16 that aren't close to zero, they agree on every sign, and their range is a median 28% of the largest size. They agree on the order of the charges' volumes.", "series_in_HSE06": {"hydrostatic_pressure": {"volume_change_%": [-1.5, 0.0, 1.5], "pressure_GPa": [1.81, 0.0, -1.7], "band_gap_eV": [5.284, 5.28, 5.272], "charge_+1": {"change_in_formation_energy_meV": [-30, 0, 12], "the_same_at_the_conduction_band_meV": [-25, 0, 5], "mean_distance_from_Sc_to_its_4_nearest_O_Å": [2.004, 2.003, 2.003]}, "charge_0": {"change_in_formation_energy_meV": [-60, 0, 40], "mean_distance_from_Sc_to_its_4_nearest_O_Å": [2.015, 2.013, 2.011]}, "charge_-1": {"change_in_formation_energy_meV": [-39, 0, 16], "mean_distance_from_Sc_to_its_4_nearest_O_Å": [2.01, 2.008, 2.005]}, "(+1/0)_above_the_valence_band_eV": [0.541, 0.571, 0.599], "(0/-1)_above_the_valence_band_eV": [4.941, 4.921, 4.896]}, "biaxial_strain_on_(0 0 1)": {"strain_%": [-2.0, -1.0, 0.0, 1.0, 2.0], "stress_GPa": [-5.24, -2.52, 0.0, 2.3, 4.39], "volume_change_per_unit_strain": 0.79, "band_gap_eV": [5.377, 5.353, 5.28, 5.163, 5.05], "rise_of_the_valence_top_beyond_its_mean_slope_meV": [62, 15, 0, 29, 56], "charge_+1": {"change_in_formation_energy_meV": [-148, -81, 0, 107, 191], "the_same_at_the_conduction_band_meV": [-51, -8, 0, -10, -38], "mean_distance_from_Sc_to_its_4_nearest_O_Å": [1.987, 1.996, 2.003, 2.01, 2.016]}, "charge_0": {"change_in_formation_energy_meV": [-276, -131, 0, 114, 208], "mean_distance_from_Sc_to_its_4_nearest_O_Å": [2.001, 2.007, 2.013, 2.018, 2.022]}, "charge_-1": {"change_in_formation_energy_meV": [-187, -72, 0, 14, 15], "mean_distance_from_Sc_to_its_4_nearest_O_Å": [1.996, 2.002, 2.008, 2.013, 2.017]}, "(+1/0)_above_the_valence_band_eV": [0.443, 0.521, 0.571, 0.578, 0.588], "(0/-1)_above_the_valence_band_eV": [5.009, 4.98, 4.921, 4.821, 4.727]}, "uniaxial_stress_along_[1 0 0]_unless_another_is_named": {"strain_%": [-1.0, 0.0, 1.0], "stress_GPa": [-0.83, 0.0, 0.81], "volume_change_per_unit_strain": 0.13, "band_gap_eV": [5.257, 5.28, 5.249], "rise_of_the_valence_top_beyond_its_mean_slope_meV": [35, 0, 14], "charge_+1": {"direction": ["[1 1 0]", null, "[1 0 0]"], "change_in_formation_energy_meV": [14, 0, 17], "the_same_at_the_conduction_band_meV": [-9, 0, -14], "mean_distance_from_Sc_to_its_4_nearest_O_Å": [2.001, 2.003, 2.002]}, "charge_0": {"change_in_formation_energy_meV": [-26, 0, 15], "mean_distance_from_Sc_to_its_4_nearest_O_Å": [2.012, 2.013, 2.015]}, "charge_-1": {"direction": ["[1 0 0]", null, "[0 1 0]"], "change_in_formation_energy_meV": [-56, 0, -26], "mean_distance_from_Sc_to_its_4_nearest_O_Å": [2.007, 2.008, 2.01]}, "(+1/0)_above_the_valence_band_eV": [0.531, 0.571, 0.569], "(0/-1)_above_the_valence_band_eV": [4.891, 4.921, 4.88]}}, "run_times": ["HSE06 relaxation and search for lower states of the perfect supercell, in the DFT code (120 atoms): 48 s on one H200.", "HSE06 relaxation and search for lower states, in the DFT code, 3 runs (120 atoms): 29 to 52 s each on one H100.", "HSE06 relaxations and searches for lower states under strain of the perfect supercell, in the DFT code, 5 runs (120 atoms): 47 to 87 s each on one H200.", "HSE06 relaxations and searches for lower states under strain, in the DFT code, 3 runs (120 atoms): 192 to 313 s each on one H100.", "DD-r²SCAN relaxation and search for lower states of the perfect supercell, in the DFT code (120 atoms): 39 s on one H200.", "DD-r²SCAN relaxation and search for lower states, in the DFT code, 3 runs (120 atoms): 45 to 84 s each on one H100.", "r²SCAN relaxation and search for lower states of the perfect supercell, in the DFT code (120 atoms): 177 s on 8 vCPUs (AMD EPYC).", "r²SCAN relaxation and search for lower states, in the DFT code, 3 runs (120 atoms): 449 to 1,135 s each on 8 vCPUs (Intel Xeon)."]}